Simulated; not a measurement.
{"material": "Pm-3m YMg(111) on P6₃/mmc MoTe₂(0001)", "family": "metals on semiconductors and insulators", "design": {"substrate": "MoTe2", "film": "YMg", "fit": 1}, "method": "One abrupt interface between two stoichiometric slabs in vacuum, at 0 K, with the film strained to the substrate. Indices are on the axes of each space group's standard setting. Each crystal was relaxed beforehand in r²SCAN+rVV10 in VASP. The learned potential PET-MAD ranked its faces and endings, and with D3 chose the arrangement, and but for magnetic metals and some other magnets set the film's thinning and inner displacements and each slab's far face, which DFT holds as they are. r²SCAN+rVV10 in our DFT code (PAW, 480 eV, dipole correction) relaxed up to 6 Å on each side of the interface, and the same atoms of each slab alone, for up to three pairs of endings. The values are those of the pair with the highest work of separation less the cost of its two cuts, which is the potential's less what the bare slabs gain in DFT. Band edges are those of the unstrained bulk crystals in HSE06, plus any spin–orbit shift from r²SCAN in VASP, lined up by the atoms' potentials in each slab's middle, and followed to the interface along any field there.", "check_against_measurements": {"summary": "The barriers were compared with published measurements on 249 pairs, whatever face was measured and with a pair's two barriers related by its measured gap, and were 0.45 eV off for electrons and 0.53 for holes (root mean square), with the largest misses on wide gaps. Their differences between two substrates under one metal beat predicting none, though for electrons only narrowly without the gaps of over 5 eV, but those between two metals on one substrate didn't: they were 0.44 eV off against 0.38, though 70% of those measured at 0.2 eV or more had the right sign. The works were compared with those of 62 pairs, mostly from liquid drops on ceramics or glass and then raised by 28% (the median by which the solid metals' calculated surface energies exceed their liquids' measured surface tensions), and were 0.76 J/m² too high on average, most of all on nitrides, SiC and diamond, and their differences were worse than predicting none (1.04 against 0.54 J/m²). The dipole is unchecked. Where two metals' barriers were calculated to differ by 0.65 eV or more, the measured difference was typically a third of that, so a ranking of metals is the calculation's, and may not hold in real contacts. The 25 electron barriers that were calculated at 0.6 eV or less, with 1.5 eV or more for holes, were 0.5 eV too low on average. About a fifth of the library was added after this comparison: most of its magnets, ordered alloys and semimetals, every crystal of over 24 atoms, and those with Pr, Nd or a noble gas. Eleven electron barriers with those metals, seven of them Cr's, were then 0.77 eV off, or 0.43 without Cr on BN, which was 2.2 eV too low. Three more were stopped unfinished.", "properties": {"electron barrier": {"bar": "missed, with an error in a change of substrate of 0.63 eV, against a bar of 0.40 and 1.31 for predicting no change", "least_change_taken_as_resolved": "0.65 eV"}, "hole barrier": {"bar": "missed, with an error in a change of substrate of 0.80 eV, against a bar of 0.40 and 1.71 for predicting no change", "least_change_taken_as_resolved": "0.8 eV"}}, "failed": {"a barrier's change between two metals on one substrate": "an error of 0.44 eV, against a bar of 0.40 and 0.38 for predicting no change", "work of separation": "an error in a change of 1.04 J/m², against a bar of 0.45 and 0.54 for predicting no change"}}, "known_limit": "Against measurements of liquid metals on crystals with a gap, this method's works of separation did worse than predicting no change. They are those of ideal, clean faces, and can be many times the measured ones, above all on diamond, SiC and nitrides.", "warnings": ["Nothing tests how far the two crystals would react in time, or whether this interface could be grown. Other faces, endings or oxygen contents can give very different values."], "substrate": {"formula": "MoTe2", "space_group": "P6_3/mmc", "lattice_lengths_A": [3.546, 3.546, 14.239], "face": "(0001)", "cells_in_the_ending": 1, "outer_planes_before_relaxing": "Te, Mo at 1.8 Å", "on_the_relaxed_bare_face": "each element's outermost atom lies at a depth of 0.0 Å for Te and 1.8 Å for Mo", "hse06_gap_eV": 1.21, "r2scan_rvv10_gap_without_spin_orbit_coupling_eV": 0.9, "spin_orbit_coupling_included": true, "bare_ionisation_energy_eV": 5.14, "bare_electron_affinity_eV": 3.93}, "film": {"formula": "YMg", "space_group": "Pm-3m", "lattice_lengths_A": [3.802, 3.802, 3.802], "face": "(111)", "cells_in_the_ending": 1, "outer_planes_before_relaxing": "Y, Mg at 1.1 Å, Y at 2.2 Å", "on_the_relaxed_bare_face": "each element's outermost atom lies at a depth of 0.0 Å for Y and 1.0 Å for Mg", "note": "The lattice lengths are the unstrained crystal's, and the bare levels the strained film's.", "bare_work_function_eV": 2.8}, "fit": "3 cells of YMg(111) on 7 of MoTe₂(0001), with [1-21] along [5-4-10], in 76.2 Å² and 120 atoms; the film is strained by +0.7% and +0.7% in the plane and +0.0% along its normal", "values": {"electron_barrier_eV": 0.34, "hole_barrier_eV": 0.86, "work_of_separation_J_per_m2": 0.96, "shortest_distance_across_A": 3.01, "interface_dipole_eV": -1.47}, "standard_errors": {}, "definitions": {"electron_barrier_eV": "The substrate's conduction edge less the Fermi level.", "hole_barrier_eV": "The Fermi level less the substrate's valence edge.", "work_of_separation_J_per_m2": "The energy to part the interface into two relaxed slabs, with the film still strained.", "shortest_distance_across_A": "The shortest distance between an atom of the substrate and one of the film.", "interface_dipole_eV": "How far joining raises the film's levels against the substrate's, from where a common vacuum level puts them."}, "search": ["the learned potential PET-MAD, with D3's dispersion, relaxed 32 placings of 2 pairs of endings, and has a work of separation of 1.16 J/m² for this one", "MoTe₂ ends, before relaxing and in one cell of its face, in Te, Mo at 1.8 Å", "YMg ends, before relaxing and in one cell of its face, in Y, Mg at 1.1 Å, Y at 2.2 Å"], "other_endings": ["in the same DFT with YMg ending in Mg, Y at 1.1 Å, Mg at 2.2 Å, which ranks 0.03 J/m² behind: electron barrier 0.36 eV, hole barrier 0.85 eV, dipole −0.84 eV and work of separation 0.93 J/m², with a bare work function of 3.45 eV for YMg and Mg–Te nearest across (its joined cell's furthest atom, of Y, moved 0.95 Å)"], "bonding": "shortest distance across 3.01 Å (Y–Te, the film's atom first); contacts within 1.17 times their covalent radii and 0.7 Å of both atoms' shortest: Y–Te 11.8 per nm² at 3.01–3.43 Å, Mg–Te 1.3 per nm² at 3.12 Å", "structure": {"cell_A": [[-1.773, 9.212, 0.0], [-7.092, -6.142, 0.0], [0.0, 0.0, 53.76]], "symbols": "Te Mo Te Te Mo Te Te Mo Te Te Mo Te Te Mo Te Te Mo Te Te Mo Te Te Mo Te Te Mo Te Te Mo Te Te Mo Te Te Mo Te Te Mo Te Te Mo Te Te Mo Te Te Mo Te Te Mo Te Te Mo Te Te Mo Te Te Mo Te Te Mo Te Te Mo Te Te Mo Te Te Mo Te Te Mo Te Te Mo Te Te Mo Te Te Mo Te Mg Y Mg Y Mg Y Mg Y Mg Y Mg Y Mg Y Mg Y Mg Y Mg Y Mg Y Mg Y Mg Y Mg Y Mg Y Mg Y Mg Y Mg Y", "substrate_atoms": 84, "positions_from_the_learned_potential_A": [[-3.55, -2.05, 7.43], [-5.33, -1.02, 9.22], [-3.55, -2.05, 11.02], [-5.32, -1.02, 14.49], [-3.55, -2.05, 16.29], [-5.32, -1.02, 18.08], [-3.55, -2.05, 21.61], [-5.32, -1.02, 23.41], [-3.55, -2.05, 25.2], [-5.4, -1.0, 28.73], [-3.53, -2.03, 30.39], [-5.29, -0.97, 32.09], [-5.32, 1.02, 7.43], [-7.1, 2.05, 9.22], [-5.32, 1.02, 11.02], [-7.09, 2.05, 14.49], [-5.32, 1.02, 16.29], [-7.09, 2.05, 18.08], [-5.32, 1.02, 21.61], [-7.09, 2.05, 23.41], [-5.32, 1.02, 25.2], [-7.08, 2.05, 28.64], [-5.28, 1.17, 30.47], [-7.08, 2.05, 32.32], [-1.78, 1.02, 7.43], [-3.55, 2.05, 9.22], [-1.78, 1.02, 11.02], [-3.55, 2.05, 14.49], [-1.77, 1.02, 16.29], [-3.55, 2.05, 18.08], [-1.77, 1.02, 21.61], [-3.55, 2.05, 23.41], [-1.77, 1.02, 25.2], [-3.49, 2.06, 28.65], [-1.75, 1.19, 30.53], [-3.55, 1.96, 32.46], [-3.55, 4.09, 7.43], [-5.33, 5.12, 9.22], [-3.55, 4.09, 11.02], [-5.32, 5.12, 14.49], [-3.55, 4.09, 16.29], [-5.32, 5.12, 18.08], [-3.55, 4.09, 21.61], [-5.32, 5.12, 23.41], [-3.55, 4.09, 25.2], [-5.28, 5.03, 28.74], [-3.38, 3.99, 30.53], [-5.36, 5.11, 32.07], [-7.1, 4.09, 7.43], [-7.1, -4.09, 9.22], [-7.1, 4.09, 11.02], [-7.09, -4.09, 14.49], [-7.09, 4.09, 16.29], [-7.09, -4.09, 18.08], [-7.09, 4.09, 21.61], [-7.09, -4.09, 23.41], [-7.09, 4.09, 25.2], [-7.11, -4.06, 28.65], [-7.22, 4.04, 30.47], [-6.99, -4.07, 32.45], [-7.1, -2.05, 7.43], [-1.78, 5.12, 9.22], [-7.1, -2.05, 11.02], [-1.77, 5.12, 14.49], [-7.09, -2.05, 16.29], [-1.77, 5.12, 18.08], [-7.09, -2.05, 21.61], [-1.77, 5.12, 23.41], [-7.09, -2.05, 25.2], [-1.77, 5.08, 28.65], [-7.24, -2.12, 30.53], [-1.82, 5.18, 32.46], [-1.78, 7.17, 7.43], [-1.78, -1.02, 9.22], [-1.78, 7.16, 11.02], [-1.77, -1.02, 14.49], [-1.77, 7.17, 16.29], [-1.77, -1.02, 18.08], [-1.77, 7.17, 21.61], [-1.77, -1.02, 23.41], [-1.77, 7.17, 25.2], [-1.68, -0.95, 28.73], [-1.64, 7.07, 30.47], [-1.72, -1.07, 32.09], [-2.34, 6.14, 46.33], [-7.06, 2.05, 45.29], [-1.15, 0.0, 44.55], [-2.34, 6.15, 43.29], [-7.07, 2.05, 42.12], [-1.16, 0.01, 41.12], [-2.34, 6.15, 40.02], [-7.07, 2.05, 38.81], [-1.22, 0.13, 37.78], [-2.34, 6.3, 36.74], [-7.08, 2.05, 35.41], [-1.46, 0.58, 34.5], [-4.11, 1.02, 46.33], [-1.74, 3.07, 45.29], [-4.7, 4.1, 44.55], [-4.11, 1.03, 43.29], [-1.75, 3.07, 42.12], [-4.7, 4.1, 41.12], [-4.11, 1.03, 40.02], [-1.75, 3.07, 39.11], [-4.56, 4.08, 37.78], [-4.27, 0.95, 36.74], [-1.76, 3.07, 36.22], [-4.06, 4.06, 34.49], [-5.88, -4.09, 46.33], [-3.52, -2.05, 45.29], [-6.47, -1.02, 44.55], [-5.88, -4.09, 43.29], [-3.52, -2.04, 42.12], [-6.48, -1.02, 41.12], [-5.89, -4.09, 40.02], [-3.53, -2.04, 38.87], [-6.56, -1.14, 37.78], [-5.75, -4.18, 36.74], [-3.53, -2.05, 35.53], [-6.84, -1.58, 34.5]], "relaxed_positions_A": [[-3.55, -2.05, 7.43], [-5.33, -1.02, 9.22], [-3.55, -2.05, 11.02], [-5.32, -1.02, 14.49], [-3.55, -2.05, 16.29], [-5.32, -1.02, 18.08], [-3.55, -2.05, 21.61], [-5.32, -1.02, 23.41], [-3.55, -2.05, 25.2], [-5.34, -0.99, 28.73], [-3.54, -2.04, 30.46], [-5.26, -0.96, 32.23], [-5.32, 1.02, 7.43], [-7.1, 2.05, 9.22], [-5.32, 1.02, 11.02], [-7.09, 2.05, 14.49], [-5.32, 1.02, 16.29], [-7.09, 2.05, 18.08], [-5.32, 1.02, 21.61], [-7.09, 2.05, 23.41], [-5.32, 1.02, 25.2], [-7.08, 2.05, 28.63], [-5.35, 1.11, 30.49], [-7.08, 2.05, 32.39], [-1.78, 1.02, 7.43], [-3.55, 2.05, 9.22], [-1.78, 1.02, 11.02], [-3.55, 2.05, 14.49], [-1.77, 1.02, 16.29], [-3.55, 2.05, 18.08], [-1.77, 1.02, 21.61], [-3.55, 2.05, 23.41], [-1.77, 1.02, 25.2], [-3.52, 2.04, 28.7], [-1.75, 1.08, 30.51], [-3.55, 2.0, 32.39], [-3.55, 4.09, 7.43], [-5.33, 5.12, 9.22], [-3.55, 4.09, 11.02], [-5.32, 5.12, 14.49], [-3.55, 4.09, 16.29], [-5.32, 5.12, 18.08], [-3.55, 4.09, 21.61], [-5.32, 5.12, 23.41], [-3.55, 4.09, 25.2], [-5.32, 5.08, 28.73], [-3.52, 4.03, 30.52], [-5.38, 5.13, 32.23], [-7.1, 4.09, 7.43], [-7.1, -4.09, 9.22], [-7.1, 4.09, 11.02], [-7.09, -4.09, 14.49], [-7.09, 4.09, 16.29], [-7.09, -4.09, 18.08], [-7.09, 4.09, 21.61], [-7.09, -4.09, 23.41], [-7.09, 4.09, 25.2], [-7.08, -4.07, 28.72], [-7.13, 4.0, 30.49], [-7.04, -4.09, 32.39], [-7.1, -2.05, 7.43], [-1.78, 5.12, 9.22], [-7.1, -2.05, 11.02], [-1.77, 5.12, 14.49], [-7.09, -2.05, 16.29], [-1.77, 5.12, 18.08], [-7.09, -2.05, 21.61], [-1.77, 5.12, 23.41], [-7.09, -2.05, 25.2], [-1.78, 5.1, 28.72], [-7.13, -2.05, 30.52], [-1.8, 5.15, 32.38], [-1.78, 7.17, 7.43], [-1.78, -1.02, 9.22], [-1.78, 7.16, 11.02], [-1.77, -1.02, 14.49], [-1.77, 7.17, 16.29], [-1.77, -1.02, 18.08], [-1.77, 7.17, 21.61], [-1.77, -1.02, 23.41], [-1.77, 7.17, 25.2], [-1.72, -1.01, 28.72], [-1.66, 7.16, 30.49], [-1.73, -1.07, 32.22], [-2.37, 6.14, 46.53], [-7.1, 2.04, 45.49], [-1.19, -0.01, 44.75], [-2.37, 6.14, 43.49], [-7.1, 2.04, 42.32], [-1.19, 0.0, 41.32], [-2.38, 6.14, 40.22], [-7.11, 2.04, 39.02], [-1.24, 0.15, 38.01], [-2.38, 6.35, 36.94], [-7.07, 2.05, 35.51], [-1.41, 0.63, 34.7], [-4.15, 1.02, 46.53], [-1.78, 3.07, 45.49], [-4.73, 4.09, 44.75], [-4.14, 1.02, 43.49], [-1.78, 3.07, 42.32], [-4.74, 4.1, 41.32], [-4.15, 1.02, 40.22], [-1.77, 3.06, 39.35], [-4.56, 4.07, 37.99], [-4.29, 0.91, 36.95], [-1.76, 3.07, 36.45], [-4.01, 3.99, 34.66], [-5.92, -4.1, 46.53], [-3.55, -2.05, 45.49], [-6.51, -1.03, 44.75], [-5.92, -4.1, 43.49], [-3.56, -2.05, 42.32], [-6.51, -1.02, 41.32], [-5.92, -4.09, 40.22], [-3.56, -2.03, 39.06], [-6.6, -1.15, 37.99], [-5.73, -4.19, 36.96], [-3.54, -2.06, 35.67], [-6.94, -1.61, 34.65]], "largest_force_eV_per_A": 0.016}, "run_times": ["structure search with the learned potential PET-MAD and D3 (120 atoms): 196 s on 16 vCPUs (AMD EPYC).", "r²SCAN+rVV10 potentials and edges of a bulk crystal in our DFT code (6 atoms): 4 s on 16 vCPUs (AMD EPYC).", "HSE06 band edges of a bulk crystal in our DFT code (6 atoms): 31 s on 16 vCPUs (Intel Xeon).", "r²SCAN+rVV10 relaxation of a slab in our DFT code, 5 runs (36 to 120 atoms): 24 to 837 s each on 16 vCPUs (AMD EPYC, Intel Xeon).", "r²SCAN+rVV10 single point of a slab in our DFT code, 5 runs (36 to 120 atoms): 49 to 480 s each on 16 vCPUs (Intel Xeon)."]}